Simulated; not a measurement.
{"series": "On bare NiO(100), MCl₃ converts the oxide: one Ni atom leaves with Cl ligands, and the rest of the reagent stays", "what_changes": "the central atom M", "about": "These values are gathered from the members' own records, and the series may have further members that aren't given here. A pair of members is compared in the methods that have both. The methods disagree on it if two put it in opposite orders, each by more than any stated margin, and it's otherwise too close to tell if one is within that margin. Signs are counted likewise. A percentage is null where the mean size is within the margin. Agreement between methods doesn't show that they're right.", "quantities": [{"quantity": "the energy of the conversion, in eV", "methods_and_checks": ["A model of a step in thermal atomic layer etching. Materials and reagents are varied systematically, so this pair needn't be a known or workable etch. Each value is the energy of its equation's right side less the left, so a large positive one is a very unfavourable step. What isn't in square brackets is a gas. Each gas is the one written molecule, though some would condense or form dimers, as those of Al and Ga do strongly. A conversion counts from the free reagent and the bare surface, so it includes the binding of all that stays. The merely adsorbed reagent may lie far lower, so a negative value doesn't show that the oxide is etched. Plane-wave PAW DFT, with no zero-point terms. Learned potentials proposed the structures, r²SCAN+rVV10 converged them, and any other method is a single point on those. RPBE has no dispersion term, so can put a state that dispersion binds, as it does a large adsorbed molecule, far too high. This sort of step hasn't been checked against measurements on surfaces. With two or more ligands on the atom, one search alone can miss a far lower form. "], "members": [{"member": "Al", "note": "[surface] + AlCl₃ → [converted surface, 1 Cl] + NiCl₂. HSE06-D3(BJ) is less sure here.", "r²SCAN+rVV10": -0.94, "HSE06-D3(BJ)": -1.22, "rev-vdW-DF2": -1.19, "RPBE": -1.12, "ωB97M-V": -1.14}, {"member": "B", "note": "[surface] + BCl₃ → [converted surface, 1 Cl] + NiCl₂. HSE06-D3(BJ) is less sure here.", "r²SCAN+rVV10": 0.4, "HSE06-D3(BJ)": 0.28, "rev-vdW-DF2": -0.28, "RPBE": -0.34, "ωB97M-V": 0.34}, {"member": "Ga", "note": "[surface] + GaCl₃ → [converted surface, 1 Cl] + NiCl₂. HSE06-D3(BJ) is less sure here.", "r²SCAN+rVV10": 0.01, "HSE06-D3(BJ)": -0.1, "rev-vdW-DF2": -0.16, "RPBE": -0.03, "ωB97M-V": -0.04}], "agreement": {"margin": 0.03, "all methods but RPBE": {"on_each_member's_sign": {"agree": 1, "disagree": 1, "too_close_to_tell": 1}, "on_each_pair's_order": {"agree": 2, "disagree": 1}}, "all methods": {"on_each_member's_sign": {"agree": 1, "disagree": 1, "too_close_to_tell": 1}, "on_each_pair's_order": {"agree": 2, "disagree": 1}}, "HSE06-D3(BJ) against r²SCAN+rVV10": {"on_each_member's_sign": {"agree": 2, "disagree": 0, "too_close_to_tell": 1}, "on_each_pair's_order": {"agree": 3, "disagree": 0}, "mean_difference": -0.17, "mean_absolute_difference_as_percent_of_the_mean_size": 37.8, "mean_absolute_difference_in_changes_between_members_as_percent_of_their_mean_size": 12.7}, "rev-vdW-DF2 against r²SCAN+rVV10": {"on_each_member's_sign": {"agree": 1, "disagree": 1, "too_close_to_tell": 1}, "on_each_pair's_order": {"agree": 2, "disagree": 1}, "mean_difference": -0.367, "mean_absolute_difference_as_percent_of_the_mean_size": 81.5, "mean_absolute_difference_in_changes_between_members_as_percent_of_their_mean_size": 38.1}, "ωB97M-V against r²SCAN+rVV10": {"on_each_member's_sign": {"agree": 2, "disagree": 0, "too_close_to_tell": 1}, "on_each_pair's_order": {"agree": 3, "disagree": 0}, "mean_difference": -0.103, "mean_absolute_difference_as_percent_of_the_mean_size": 23.0, "mean_absolute_difference_in_changes_between_members_as_percent_of_their_mean_size": 11.2}, "RPBE against r²SCAN+rVV10": {"on_each_member's_sign": {"agree": 1, "disagree": 1, "too_close_to_tell": 1}, "on_each_pair's_order": {"agree": 2, "disagree": 1}, "mean_difference": -0.32, "mean_absolute_difference_as_percent_of_the_mean_size": 71.1, "mean_absolute_difference_in_changes_between_members_as_percent_of_their_mean_size": 52.2}}}]}